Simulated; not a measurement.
{"material": "Fm-3m TaC(100) on Fm-3m CaS(100)", "family": "metals on semiconductors and insulators", "design": {"substrate": "CaS", "film": "TaC", "fit": 1}, "method": "One abrupt interface between two stoichiometric slabs in vacuum, at 0 K, with the film strained to the substrate. Indices are on the axes of each space group's standard setting. Each crystal was relaxed beforehand in r²SCAN+rVV10 in VASP. The learned potential PET-MAD ranked its faces and endings, and with D3 chose the arrangement, and but for magnetic metals and some other magnets set the film's thinning and inner displacements and each slab's far face, which DFT holds as they are. r²SCAN+rVV10 in our DFT code (PAW, 480 eV, dipole correction) relaxed up to 6 Å on each side of the interface, and the same atoms of each slab alone, for up to three pairs of endings. The values are those of the pair with the highest work of separation less the cost of its two cuts, which is the potential's less what the bare slabs gain in DFT. Band edges are those of the unstrained bulk crystals in HSE06, plus any spin–orbit shift from r²SCAN in VASP, lined up by the atoms' potentials in each slab's middle, and followed to the interface along any field there.", "check_against_measurements": {"summary": "The barriers were compared with published measurements on 249 pairs, whatever face was measured and with a pair's two barriers related by its measured gap, and were 0.45 eV off for electrons and 0.53 for holes (root mean square), with the largest misses on wide gaps. Their differences between two substrates under one metal beat predicting none, though for electrons only narrowly without the gaps of over 5 eV, but those between two metals on one substrate didn't: they were 0.44 eV off against 0.38, though 70% of those measured at 0.2 eV or more had the right sign. The works were compared with those of 62 pairs, mostly from liquid drops on ceramics or glass and then raised by 28% (the median by which the solid metals' calculated surface energies exceed their liquids' measured surface tensions), and were 0.76 J/m² too high on average, most of all on nitrides, SiC and diamond, and their differences were worse than predicting none (1.04 against 0.54 J/m²). The dipole is unchecked. Where two metals' barriers were calculated to differ by 0.65 eV or more, the measured difference was typically a third of that, so a ranking of metals is the calculation's, and may not hold in real contacts. The 25 electron barriers that were calculated at 0.6 eV or less, with 1.5 eV or more for holes, were 0.5 eV too low on average. About a fifth of the library was added after this comparison: most of its magnets, ordered alloys and semimetals, every crystal of over 24 atoms, and those with Pr, Nd or a noble gas. Eleven electron barriers with those metals, seven of them Cr's, were then 0.77 eV off, or 0.43 without Cr on BN, which was 2.2 eV too low. Three more were stopped unfinished.", "properties": {"electron barrier": {"bar": "missed, with an error in a change of substrate of 0.63 eV, against a bar of 0.40 and 1.31 for predicting no change", "least_change_taken_as_resolved": "0.65 eV"}, "hole barrier": {"bar": "missed, with an error in a change of substrate of 0.80 eV, against a bar of 0.40 and 1.71 for predicting no change", "least_change_taken_as_resolved": "0.8 eV"}}, "failed": {"a barrier's change between two metals on one substrate": "an error of 0.44 eV, against a bar of 0.40 and 0.38 for predicting no change", "work of separation": "an error in a change of 1.04 J/m², against a bar of 0.45 and 0.54 for predicting no change"}}, "warnings": ["Nothing tests how far the two crystals would react in time, or whether this interface could be grown. Other faces, endings or oxygen contents can give very different values."], "caution": "Some of these results are doubtful; see the notes after them.", "substrate": {"formula": "CaS", "space_group": "Fm-3m", "lattice_lengths_A": [5.684, 5.684, 5.684], "face": "(100)", "cells_in_the_ending": 1, "outer_planes_before_relaxing": "CaS, CaS at 2.8 Å", "on_the_relaxed_bare_face": "each element's outermost atom lies at a depth of 0.0 Å for S and 0.1 Å for Ca", "hse06_gap_eV": 3.4, "r2scan_rvv10_gap_without_spin_orbit_coupling_eV": 2.75, "spin_orbit_coupling_included": false, "bare_ionisation_energy_eV": 5.33, "bare_electron_affinity_eV": 1.94}, "film": {"formula": "TaC", "space_group": "Fm-3m", "lattice_lengths_A": [4.455, 4.455, 4.455], "face": "(100)", "cells_in_the_ending": 1, "outer_planes_before_relaxing": "TaC, TaC at 2.2 Å", "on_the_relaxed_bare_face": "each element's outermost atom lies at a depth of 0.0 Å for C and 0.2 Å for Ta", "note": "The lattice lengths are the unstrained crystal's, and the bare levels the strained film's.", "bare_work_function_eV": 3.62}, "fit": "8 cells of TaC(100) on 5 of CaS(100), with [010] along [01-3], in 80.8 Å² and 166 atoms; the film is strained by +0.9% and +0.9% in the plane and +0.0% along its normal", "values": {"electron_barrier_eV": 0.94, "hole_barrier_eV": 2.45, "work_of_separation_J_per_m2": 0.64, "shortest_distance_across_A": 2.7, "interface_dipole_eV": 0.74}, "standard_errors": {}, "definitions": {"electron_barrier_eV": "The substrate's conduction edge less the Fermi level.", "hole_barrier_eV": "The Fermi level less the substrate's valence edge.", "work_of_separation_J_per_m2": "The energy to part the interface into two relaxed slabs, with the film still strained.", "shortest_distance_across_A": "The shortest distance between an atom of the substrate and one of the film.", "interface_dipole_eV": "How far joining raises the film's levels against the substrate's, from where a common vacuum level puts them."}, "search": ["the learned potential PET-MAD, with D3's dispersion, relaxed 32 placings, and has a work of separation of 0.70 J/m² for this one", "CaS ends, before relaxing and in one cell of its face, in CaS, CaS at 2.8 Å", "TaC ends, before relaxing and in one cell of its face, in TaC, TaC at 2.2 Å"], "other_endings": [], "bonding": "shortest distance across 2.70 Å (C–Ca, the film's atom first); contacts within 1.17 times their covalent radii and 0.7 Å of both atoms' shortest: C–Ca 1.2 per nm² at 2.70 Å, Ta–S 5.0 per nm² at 2.90–3.16 Å, Ta–Ca 7.4 per nm² at 3.33–3.77 Å", "structure": {"cell_A": [[4.019, 8.039, 0.0], [-8.039, 4.019, 0.0], [0.0, 0.0, 44.8]], "symbols": "Ca S Ca S Ca S Ca S Ca S Ca S Ca S Ca S Ca S Ca S Ca S Ca S Ca S Ca S Ca S Ca S Ca S Ca S Ca S Ca S Ca S Ca S Ca S Ca S Ca S Ca S Ca S Ca S Ca S Ca S Ca S Ca S Ca S Ca S Ca S Ta C Ta C Ta C Ta C Ta C Ta C Ta C Ta C Ta C Ta C Ta C Ta C Ta C Ta C Ta C Ta C Ta C Ta C Ta C Ta C Ta C Ta C Ta C Ta C Ta C Ta C Ta C Ta C Ta C Ta C Ta C Ta C Ta C Ta C Ta C Ta C Ta C Ta C Ta C Ta C Ta C Ta C Ta C Ta C Ta C Ta C Ta C Ta C", "substrate_atoms": 70, "positions_from_the_learned_potential_A": [[-4.02, 4.02, 6.94], [-2.01, 6.03, 6.86], [-2.01, 6.03, 9.7], [-4.02, 4.02, 9.74], [-4.02, 4.02, 12.56], [-2.01, 6.03, 12.56], [-2.01, 6.03, 15.4], [-4.02, 4.02, 15.4], [-4.02, 4.02, 18.24], [-2.01, 6.03, 18.24], [-2.02, 6.0, 21.09], [-4.01, 4.02, 21.09], [-3.93, 3.89, 23.88], [-2.08, 5.89, 23.99], [-4.02, 8.04, 6.94], [-2.01, 10.05, 6.86], [-2.01, 10.05, 9.7], [-4.02, 8.04, 9.74], [-4.02, 8.04, 12.56], [-2.01, 10.05, 12.56], [-2.01, 10.05, 15.4], [-4.02, 8.04, 15.4], [-4.02, 8.04, 18.24], [-2.01, 10.05, 18.24], [-2.01, 10.05, 21.01], [-4.03, 8.05, 21.09], [-4.11, 8.17, 23.88], [-2.01, 10.05, 23.71], [-4.02, 12.06, 6.94], [-6.03, 6.03, 6.86], [-6.03, 6.03, 9.7], [-4.02, 12.06, 9.74], [0.0, 0.0, 12.56], [-6.03, 6.03, 12.56], [-6.03, 6.03, 15.4], [0.0, 0.0, 15.4], [0.0, 0.0, 18.24], [-6.03, 6.03, 18.24], [-6.02, 6.06, 21.09], [0.0, 0.02, 21.09], [-7.91, 4.11, 23.88], [-5.96, 6.17, 23.98], [0.0, 4.02, 6.94], [2.01, 6.03, 6.86], [2.01, 6.03, 9.7], [0.0, 4.02, 9.74], [0.0, 4.02, 12.56], [2.01, 6.03, 12.56], [2.01, 6.03, 15.4], [0.0, 4.02, 15.4], [0.0, 4.02, 18.24], [2.01, 6.03, 18.24], [1.98, 6.04, 21.09], [-0.0, 4.02, 21.08], [0.0, 4.02, 23.93], [1.87, 6.1, 23.98], [0.0, 8.04, 6.94], [-2.01, 2.01, 6.86], [-2.01, 2.01, 9.7], [0.0, 8.04, 9.74], [0.0, 8.04, 12.56], [-2.01, 2.01, 12.56], [-2.01, 2.01, 15.4], [0.0, 8.04, 15.4], [0.0, 8.04, 18.24], [-2.01, 2.01, 18.24], [-1.98, 2.0, 21.09], [-0.01, 8.03, 21.09], [-0.13, 7.95, 23.89], [-1.87, 1.94, 23.99], [-0.0, 4.04, 37.72], [1.0, 6.05, 37.94], [-2.02, 5.04, 35.59], [-0.01, 4.04, 35.67], [-0.01, 4.03, 33.43], [-1.01, 2.03, 33.43], [-2.01, 5.04, 31.16], [-0.01, 4.03, 31.18], [-0.01, 4.03, 28.89], [-2.0, 5.07, 28.91], [-2.02, 5.16, 26.76], [-0.0, 4.03, 26.54], [2.01, 8.06, 37.72], [-1.01, 2.03, 37.94], [-0.01, 9.06, 35.59], [2.0, 8.05, 35.67], [2.0, 8.05, 33.43], [1.0, 6.04, 33.43], [0.0, 9.06, 31.21], [2.0, 8.05, 31.23], [2.0, 8.05, 29.03], [0.0, 9.08, 29.03], [-0.04, 9.1, 27.01], [2.01, 8.05, 26.73], [-7.04, 5.04, 37.72], [-6.03, 7.05, 37.94], [-1.01, 2.02, 35.59], [-7.04, 5.04, 35.67], [-7.04, 5.04, 33.43], [-4.03, 11.07, 33.43], [-1.01, 2.04, 31.16], [-7.05, 5.04, 31.22], [-7.11, 5.11, 29.01], [-1.04, 2.03, 28.91], [-1.12, 2.02, 26.76], [-7.09, 4.97, 26.69], [-4.02, 6.05, 37.72], [-3.02, 8.06, 37.94], [-6.04, 7.05, 35.59], [-4.03, 6.04, 35.67], [-4.03, 6.04, 33.43], [-5.03, 4.03, 33.43], [-6.05, 7.05, 31.16], [-4.03, 6.05, 31.23], [-4.02, 6.04, 29.03], [-6.05, 7.02, 28.91], [-6.03, 6.94, 26.77], [-4.02, 6.05, 26.74], [-5.03, 9.06, 37.72], [-4.02, 11.07, 37.94], [1.0, 6.04, 35.59], [-5.03, 9.06, 35.67], [-5.03, 9.06, 33.43], [-6.04, 7.05, 33.43], [1.0, 6.03, 31.17], [-5.03, 9.05, 31.22], [-5.11, 8.99, 29.01], [1.02, 6.03, 28.91], [1.12, 6.05, 26.76], [-4.95, 9.01, 26.69], [-2.01, 10.07, 37.72], [-5.03, 4.04, 37.94], [-4.03, 11.07, 35.59], [-2.02, 10.06, 35.67], [-2.02, 10.06, 33.43], [-3.02, 8.05, 33.43], [-4.04, 11.08, 31.21], [-2.02, 10.07, 31.27], [-2.02, 10.06, 29.13], [-4.03, 11.05, 29.03], [-3.98, 11.04, 27.01], [-2.01, 10.07, 26.87], [-3.02, 3.03, 37.72], [-2.01, 5.04, 37.94], [-5.03, 4.03, 35.59], [-3.02, 3.03, 35.67], [-3.02, 3.03, 33.43], [-0.01, 9.06, 33.43], [-5.02, 4.04, 31.21], [-3.02, 3.04, 31.22], [-2.94, 3.1, 29.01], [-5.05, 4.04, 29.03], [-5.06, 4.0, 27.01], [-3.09, 3.08, 26.68], [-1.01, 7.05, 37.72], [-0.0, 9.06, 37.94], [-3.02, 8.05, 35.59], [-1.01, 7.05, 35.67], [-1.01, 7.05, 33.43], [-2.02, 5.04, 33.43], [-3.03, 8.04, 31.21], [-1.01, 7.05, 31.22], [-0.94, 6.97, 29.0], [-3.0, 8.05, 29.03], [-2.98, 8.1, 27.01], [-0.96, 7.13, 26.68]], "relaxed_positions_A": [[-4.02, 4.02, 6.94], [-2.01, 6.03, 6.86], [-2.01, 6.03, 9.7], [-4.02, 4.02, 9.74], [-4.02, 4.02, 12.56], [-2.01, 6.03, 12.56], [-2.01, 6.03, 15.4], [-4.02, 4.02, 15.4], [-4.02, 4.02, 18.24], [-2.01, 6.03, 18.24], [-2.01, 6.0, 21.1], [-4.0, 4.0, 21.07], [-3.95, 3.91, 23.87], [-2.06, 5.9, 24.01], [-4.02, 8.04, 6.94], [-2.01, 10.05, 6.86], [-2.01, 10.05, 9.7], [-4.02, 8.04, 9.74], [-4.02, 8.04, 12.56], [-2.01, 10.05, 12.56], [-2.01, 10.05, 15.4], [-4.02, 8.04, 15.4], [-4.02, 8.04, 18.24], [-2.01, 10.05, 18.24], [-2.01, 10.04, 21.03], [-4.02, 8.04, 21.07], [-4.1, 8.11, 23.87], [-2.02, 10.02, 23.77], [-4.02, 12.06, 6.94], [-6.03, 6.03, 6.86], [-6.03, 6.03, 9.7], [-4.02, 12.06, 9.74], [0.0, 0.0, 12.56], [-6.03, 6.03, 12.56], [-6.03, 6.03, 15.4], [0.0, 0.0, 15.4], [0.0, 0.0, 18.24], [-6.03, 6.03, 18.24], [-6.02, 6.04, 21.08], [0.0, 0.0, 21.06], [-7.95, 4.09, 23.84], [-5.96, 6.09, 23.9], [0.0, 4.02, 6.94], [2.01, 6.03, 6.86], [2.01, 6.03, 9.7], [0.0, 4.02, 9.74], [0.0, 4.02, 12.56], [2.01, 6.03, 12.56], [2.01, 6.03, 15.4], [0.0, 4.02, 15.4], [0.0, 4.02, 18.24], [2.01, 6.03, 18.24], [1.99, 6.03, 21.09], [-0.0, 4.02, 21.09], [0.02, 4.01, 23.99], [1.92, 6.09, 23.96], [0.0, 8.04, 6.94], [-2.01, 2.01, 6.86], [-2.01, 2.01, 9.7], [0.0, 8.04, 9.74], [0.0, 8.04, 12.56], [-2.01, 2.01, 12.56], [-2.01, 2.01, 15.4], [0.0, 8.04, 15.4], [0.0, 8.04, 18.24], [-2.01, 2.01, 18.24], [-1.99, 2.0, 21.09], [-0.01, 8.02, 21.08], [-0.09, 7.96, 23.89], [-1.9, 1.96, 23.96], [-0.01, 4.1, 37.8], [0.99, 6.1, 38.02], [-2.03, 5.1, 35.67], [-0.02, 4.09, 35.75], [-0.02, 4.09, 33.5], [-1.02, 2.08, 33.5], [-2.02, 5.11, 31.23], [-0.0, 4.09, 31.26], [-0.09, 4.13, 29.0], [-2.01, 5.11, 29.0], [-2.03, 5.19, 26.82], [-0.01, 4.09, 26.69], [2.0, 8.12, 37.8], [-1.02, 2.09, 38.02], [-0.02, 9.12, 35.67], [1.99, 8.11, 35.75], [1.99, 8.11, 33.5], [0.99, 6.1, 33.5], [-0.02, 9.12, 31.24], [1.98, 8.12, 31.29], [2.07, 8.07, 29.08], [-0.02, 9.12, 29.07], [-0.05, 9.15, 27.04], [1.98, 8.11, 26.82], [-7.05, 5.1, 37.8], [-6.04, 7.11, 38.02], [-1.02, 2.08, 35.67], [-7.05, 5.1, 35.75], [-7.05, 5.1, 33.5], [-4.04, 11.13, 33.5], [-1.02, 2.08, 31.22], [-7.05, 5.11, 31.29], [-7.13, 5.05, 29.08], [-1.04, 2.09, 29.01], [-1.1, 2.07, 26.87], [-7.08, 5.07, 26.79], [-4.03, 6.11, 37.8], [-3.03, 8.11, 38.02], [-6.04, 7.11, 35.67], [-4.04, 6.1, 35.75], [-4.04, 6.1, 33.5], [-5.04, 4.09, 33.5], [-6.05, 7.1, 31.21], [-4.05, 6.11, 31.29], [-3.95, 6.07, 29.07], [-6.05, 7.1, 29.02], [-6.03, 7.03, 26.93], [-4.04, 6.11, 26.82], [-5.04, 9.12, 37.8], [-4.03, 11.13, 38.02], [0.99, 6.1, 35.67], [-5.04, 9.12, 35.75], [-5.04, 9.12, 33.5], [-6.04, 7.11, 33.5], [0.99, 6.1, 31.22], [-5.05, 9.1, 31.29], [-5.03, 9.17, 29.08], [1.0, 6.09, 29.01], [1.08, 6.1, 26.88], [-5.0, 9.08, 26.8], [-2.02, 10.13, 37.8], [-5.04, 4.1, 38.02], [-4.03, 11.13, 35.67], [-2.03, 10.12, 35.75], [-2.03, 10.12, 33.5], [-3.03, 8.11, 33.5], [-4.04, 11.13, 31.25], [-2.01, 10.12, 31.32], [-2.11, 10.17, 29.14], [-4.04, 11.12, 29.05], [-4.01, 11.1, 27.0], [-2.02, 10.12, 26.91], [-3.03, 3.09, 37.8], [-2.02, 5.1, 38.02], [-5.04, 4.09, 35.67], [-3.03, 3.09, 35.75], [-3.03, 3.09, 33.5], [-0.02, 9.12, 33.5], [-5.04, 4.1, 31.25], [-3.04, 3.08, 31.28], [-2.96, 3.2, 29.06], [-5.04, 4.1, 29.07], [-5.07, 4.07, 27.02], [-3.08, 3.12, 26.78], [-1.02, 7.11, 37.8], [-0.01, 9.12, 38.02], [-3.03, 8.11, 35.67], [-1.02, 7.11, 35.75], [-1.02, 7.11, 33.5], [-2.03, 5.1, 33.5], [-3.03, 8.11, 31.25], [-1.01, 7.12, 31.28], [-1.02, 7.0, 29.06], [-3.02, 8.11, 29.07], [-3.01, 8.15, 27.02], [-0.98, 7.16, 26.79]], "largest_force_eV_per_A": 0.061}, "notes_on_the_results": {"known_limit": "Against measurements of liquid metals on crystals with a gap, this method's works of separation did worse than predicting no change. They are those of ideal, clean faces, and can be many times the measured ones, above all on diamond, SiC and nitrides. Our DFT code often warns that a k-mesh, which is shifted off Γ, lacks the crystal's symmetry. For 107 bulk crystals with that warning, the HSE06 gaps were within 0.1 eV of VASP's. Its effect on the slabs is untested. "}, "run_times": ["structure search with the learned potential PET-MAD and D3 (166 atoms): 189 s on 16 vCPUs (AMD EPYC).", "r²SCAN+rVV10 potentials and edges of a bulk crystal in our DFT code (2 atoms): 4 s on 16 vCPUs (AMD EPYC).", "HSE06 band edges of a bulk crystal in our DFT code (2 atoms): 10 s on 16 vCPUs (Intel Xeon).", "r²SCAN+rVV10 relaxation of a slab in our DFT code, 3 runs (70 to 166 atoms): 35 to 844 s each on 16 vCPUs (AMD EPYC).", "r²SCAN+rVV10 single point of a slab in our DFT code, 3 runs (70 to 166 atoms): 59 to 379 s each on 16 vCPUs (AMD EPYC)."]}